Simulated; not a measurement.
{"film": "amorphous In–Ga–Zn oxide (In:Ga:Zn = 10:1:1)", "defect": "one added F", "series": "Added F atoms in amorphous In–Ga–Zn oxide (In:Ga:Zn = 10:1:1), from site to site", "method": "Plane-wave PAW DFT in our DFT code, at the one k-point (¼, ¼, ¼) and at the film's own fixed lattice. r²SCAN found the structures, with the middle of a smooth cutoff at 330 eV in the searches and then at 540 eV. HSE06, DD-PBE0 and HISS are single points at those structures, at 510 eV. DD-PBE0 has 1/ε∞ = 0.25 of exact exchange, by the film's calculated ε∞, and HISS is a double range-separated hybrid. An even number of electrons was relaxed without spin, and then tested for a lower magnetic state in r²SCAN, but not in the hybrids. \"HSE06, relaxed\" is no single point, but has each structure converged again in HSE06. At each charge DFT relaxed starting structures about the site. Where a first round of those gave a form of the wanted sort, with an even number of electrons, a learned potential proposed more. The lowest form of that sort was taken, which needn't be the lowest in the cell. Where hops were searched, it then settled, step by step, into any lower minimum that it reaches with its charge kept, either over less than 0.2 eV or, if that minimum is no hop away, by a way no higher than its lowest hop. The film wasn't annealed about it. Only the ion F⁻ was searched, between the film's atoms or in the place of an O that it pushes out. The first starts lay within about 3.5 Å of the chosen O, and were followed wherever they relaxed to. A hop moves the defect by over 1.5 Å, or changes which anions are bonded to each other. It keeps its charge all the way, and in r²SCAN has a barrier back of at least 0.15 eV. Ways on which the charge leaves for a band weren't aimed at, and don't count. A move of under 2.5 Å counts only if the ion both loses a metal and gains one. Changing places with an O was hardly searched. A hop may only cross the void that it's in, and leaving that can take several times as much, so the lowest doesn't show how mobile it is. A hop's barrier is r²SCAN's highest saddle over the start, with no zero-point energy or correction for images. Where it has several, those within 0.1 eV of that one were tested too, and some lower ones, as where its prefactor is large. Its rate adds the waiting time over any of them that lengthens the wait by a quarter or more in some method. An untested one may still be the slowest. A rate is along that one way, and counts no time in any minimum but the start. A hop's end may fall further. A single hop may be undone, so these aren't the activation energies of diffusion. Climbing-image nudged elastic bands (NEBs) ran towards the likeliest neighbouring minima. A saddle was sought at each hump, and any that converged was relaxed down both sides, until saddles, or NEBs with no hump, joined the two ends, or a few rounds had run. The lowest hops found are given, with each sort of end in turn. Rates are from harmonic transition-state theory with quantum modes and no thermal expansion, times Skodje and Truhlar's tunnelling factor for a parabolic barrier. A prefactor is one saddle's rate divided by exp(−barrier/kT), so it includes the zero-point energy, which the barrier leaves out. Every method's rate has r²SCAN's prefactor, in which any other mode within 15 cm⁻¹ of zero counts as 15. The modes are the whole cell's, at the lower cutoff. Structures and charges are r²SCAN's. A way that was still unjoined after a few rounds of NEBs was dropped, unless those put it under every joined hop, in which case more were run. In, Ga and Zn count as bonded to O, F or N within 2.65, 2.35 and 2.5 Å, and to Cl within 0.35 more. Two anions are bonded within 2.1 Å, or 2.3 with Cl. A metal's count of O leaves out an added O₂. Its bond to O is broken or made if it passes that length by 0.15 Å on both sides.", "film's_making": "The film is modelled by 7 cubic, periodic and stoichiometric cells of 177 atoms, with no surface and no hydrogen of their own. A learned potential cooled each from a melt, at 30 K/ps from 1,900 to 700 K, at no pressure. Most compositions were cooled more slowly, but those like this one then tend to crystallise. 1 more of this film's cells was dropped for beginning to crystallise. r²SCAN relaxed the cells to zero pressure, though a cube keeps a shear stress of about 1 GPa, and aged them: it put a vacancy (neutral, and +2) or a proton at each O, or a hydride beside each metal atom, relaxed, undid that and relaxed again, and kept any form that was over 0.04 eV lower with no O–O or metal–metal bond. A wider search can still find lower ones. A sputtered or ALD film isn't made so, and its structure may differ.", "known_errors": "At 14 sites of seven such defects in two compositions, r²SCAN's search was repeated with about twice the starts and paths. Two, of F and Cl in an O's place, found lower starts and hadn't ended. Of the others' 14 lowest barriers, eight stayed within 0.05 eV, and six fell, by 3 to 23%, so a lower hop is often missed. Converged again in cells four times as large, in r²SCAN at the lower cutoff, 13 barriers moved by 0.06 eV (root mean square; 4% of their mean), and one of them by about 20%. Another, which moves 26 atoms, didn't converge there. At the same structures, 94 r²SCAN barriers, none of them O₂'s, differed in VASP by 0.05 eV (root mean square; 4% of their mean), and the oxide ion's by 9%. Against the RPA at the same structures, 131 barriers of F, Cl, N₂ and the oxide ion differed by 8% in r²SCAN, 4% in HSE06, 5% in DD-PBE0 and 14% in HISS (root mean squares, over their mean of 1.3 eV). These defects' prefactors weren't tested, and nor was the harmonic approximation.", "lab_check": "We know of no measured barrier or rate that is surely this defect's, so these values are unchecked.", "cell": {"atoms": "In60 Ga6 Zn6 O105", "side_Å": 13.36, "film's_density_g/cm³": 6.57}, "site": "cell 4, site 117, an O that was chosen at random, apart from its cell's others", "charges": [{"charge": "−1", "start": {"it_is": "a fluoride ion", "its_anions": [{"atom": "F", "its_metals_(and_how_many_O_each_has)": "In at 2.16 Å (5 O), In at 2.33 Å (4 O), In at 2.52 Å (6 O)", "Bader_charge_e": -0.8}]}, "search": "21 relaxations at neighbouring places, 16 NEBs and 19 saddles, some of which may be the same", "hops": [{"hop": "F moves to another place", "its_move_Å": 2.73, "its_metals": {"kept": "none", "lost": "In3", "gained": "In2"}, "saddles_on_the_way": 1, "film's_change": {"furthest_move": "F by 2.73 Å", "move_over_0.5_Å": "1 F and 2 O", "bonds_broken": "2 In–O", "bonds_made": "2 In–O"}, "saddle": {"its_unstable_mode_moves_most": "F", "its_anions": [{"atom": "F", "its_metals_(and_how_many_O_each_has)": "In at 2.31 Å (6 O), In at 2.56 Å (5 O)", "Bader_charge_e": -0.82}], "atoms_within_3.5_Å_of_the_moving_F_xyz": "F 0.00 0.00 0.00; In -0.18 0.41 2.27; O 0.37 -1.78 1.68; In 2.18 -1.10 0.77; O -0.75 1.71 -1.76; In 1.36 1.04 -2.06; O -0.06 2.45 1.23; O 1.96 0.72 1.88; O 2.37 -0.77 -1.30; In -1.67 -2.29 -0.39; Ga -1.12 2.68 -0.27; O -0.50 -1.92 -2.20; O -2.69 -0.72 -1.34; In -1.33 0.00 -2.81", "imaginary_wavenumber_cm⁻¹": 128}, "end": {"it_is": "a fluoride ion", "its_anions": [{"atom": "F", "its_metals_(and_how_many_O_each_has)": "In at 2.10 Å (4 O), In at 2.40 Å (5 O)", "Bader_charge_e": -0.81}]}, "end_over_the_start_eV": {"r²SCAN": 0.77, "HSE06": 0.82, "DD-PBE0": 0.82, "HISS": 0.87, "HSE06, relaxed": 0.82}, "barrier_eV": {"r²SCAN": 1.18, "HSE06": 1.2, "DD-PBE0": 1.2, "HISS": 1.22, "HSE06, relaxed": 1.18}, "barrier's_range_across_methods": {"eV": 0.05, "percent_of_their_mean": 4}, "zero-point_change_eV": -0.03, "rates": {"100 °C": {"prefactor_THz": 400.0, "log10_of_the_rate_per_second": {"r²SCAN": -1.4, "HSE06": -1.6, "DD-PBE0": -1.6, "HISS": -1.9, "HSE06, relaxed": -1.3}, "range_in_decades": 0.6}, "250 °C": {"prefactor_THz": 420.0, "log10_of_the_rate_per_second": {"r²SCAN": 3.2, "HSE06": 3.1, "DD-PBE0": 3.1, "HISS": 2.9, "HSE06, relaxed": 3.3}, "range_in_decades": 0.4}, "400 °C": {"prefactor_THz": 430.0, "log10_of_the_rate_per_second": {"r²SCAN": 5.8, "HSE06": 5.7, "DD-PBE0": 5.7, "HISS": 5.5, "HSE06, relaxed": 5.8}, "range_in_decades": 0.3}}}, {"hop": "F moves to another place", "its_move_Å": 3.69, "its_metals": {"kept": "In", "lost": "In2", "gained": "In"}, "saddles_on_the_way": 1, "film's_change": {"furthest_move": "F by 3.69 Å", "move_over_0.5_Å": "1 F and 3 O", "bonds_broken": "2 In–O", "bonds_made": "1 In–O"}, "saddle": {"its_unstable_mode_moves_most": "F", "its_anions": [{"atom": "F", "its_metals_(and_how_many_O_each_has)": "In at 2.08 Å (4 O), Ga at 2.14 Å (4 O), In at 2.53 Å (5 O)", "Bader_charge_e": -0.8}], "atoms_within_3.5_Å_of_the_moving_F_xyz": "F 0.00 0.00 0.00; In -0.53 0.53 -1.93; Ga -1.15 -1.79 0.22; O 1.36 0.79 1.77; O -1.93 -0.93 -1.24; In 0.14 2.39 0.81; O -0.92 -1.33 2.02; O 0.56 2.25 -1.22; O 0.22 -2.85 -0.35; O 0.75 -0.81 -2.79; In 0.96 -1.22 2.81; In 1.84 -2.25 -1.64; In 3.32 0.42 0.99", "imaginary_wavenumber_cm⁻¹": 130}, "end": {"it_is": "a fluoride ion", "its_anions": [{"atom": "F", "its_metals_(and_how_many_O_each_has)": "In at 2.08 Å (5 O), In at 2.15 Å (4 O)", "Bader_charge_e": -0.78}]}, "end_over_the_start_eV": {"r²SCAN": 0.11, "HSE06": 0.11, "DD-PBE0": 0.11, "HISS": 0.09, "HSE06, relaxed": 0.11}, "barrier_eV": {"r²SCAN": 1.24, "HSE06": 1.24, "DD-PBE0": 1.24, "HISS": 1.33, "HSE06, relaxed": 1.23}, "barrier's_range_across_methods": {"eV": 0.09, "percent_of_their_mean": 8}, "zero-point_change_eV": -0.01, "rates": {"100 °C": {"prefactor_THz": 7.6, "log10_of_the_rate_per_second": {"r²SCAN": -3.9, "HSE06": -3.9, "DD-PBE0": -3.9, "HISS": -5.0, "HSE06, relaxed": -3.8}, "range_in_decades": 1.3}, "250 °C": {"prefactor_THz": 7.6, "log10_of_the_rate_per_second": {"r²SCAN": 0.9, "HSE06": 0.9, "DD-PBE0": 0.9, "HISS": 0.1, "HSE06, relaxed": 1.0}, "range_in_decades": 0.9}, "400 °C": {"prefactor_THz": 7.6, "log10_of_the_rate_per_second": {"r²SCAN": 3.6, "HSE06": 3.6, "DD-PBE0": 3.6, "HISS": 2.9, "HSE06, relaxed": 3.6}, "range_in_decades": 0.7}}}], "barriers_of_the_other_hops_that_were_found,_in_r²SCAN_at_the_lower_cutoff_eV": [1.74, 2.01, 2.02, 2.17, 2.19]}], "note_on_the_runs": "A run of rough relaxations has up to four, with the time of all and the steps of the longest.", "run_times": ["rough r²SCAN relaxations of a search, in our DFT code, 6 runs (178 atoms): 228 to 921 s each on 4 vCPUs (AMD EPYC).", "rough r²SCAN bands, with their saddles and descents, in our DFT code, 16 runs (178 atoms): 765 to 9,779 s each on 4 vCPUs (AMD EPYC, Intel Xeon).", "r²SCAN saddle search and single point, in our DFT code, 2 runs (178 atoms): 221 to 532 s each on 8 vCPUs (AMD EPYC, Intel Xeon).", "single points in HSE06, DD-PBE0, HISS, with the search for lower states, in our DFT code, 4 runs (178 atoms): 48 to 53 s each on one H100.", "HSE06 saddle search and single point, in our DFT code, 2 runs (178 atoms): 36 to 38 s each on one H100.", "r²SCAN relaxation and single point, in our DFT code, 2 runs (178 atoms): 182 to 185 s each on 8 vCPUs (AMD EPYC).", "HSE06 relaxation and single point, in our DFT code, 2 runs (178 atoms): 29 to 35 s each on one H100.", "the whole cell's rough r²SCAN force constants, by finite differences, in our DFT code, 3 runs (178 atoms): 243 to 262 s each on one H100."]}